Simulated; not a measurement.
{"material": "P4₂/mnm MgF₂(110) on P4₂/mnm FeGa₃(001)", "family": "junctions of semiconductors and insulators", "design": {"substrate": "FeGa3", "film": "MgF2", "fit": 1}, "method": "One abrupt interface between two stoichiometric slabs in vacuum, at 0 K, with the film strained to the substrate. Indices are on the axes of each space group's standard setting. Each crystal was relaxed beforehand in r²SCAN+rVV10 in VASP. The learned potential PET-MAD ranked its faces and endings, and with D3 chose the arrangement, and but for magnetic metals and some other magnets set the film's thinning and inner displacements and each slab's far face, which DFT holds as they are. r²SCAN+rVV10 in our DFT code (PAW, 480 eV, dipole correction) relaxed up to 6 Å on each side of the interface, and the same atoms of each slab alone, for up to three pairs of endings. The values are those of the pair with the highest work of separation less the cost of its two cuts, which is the potential's less what the bare slabs gain in DFT. Band edges are those of the unstrained bulk crystals in HSE06, plus any spin–orbit shift from r²SCAN in VASP, lined up by the atoms' potentials in each slab's middle, and followed to the interface along any field there.", "check_against_measurements": {"summary": "The valence offsets were compared with published measurements on 103 pairs, whatever face was measured, and the conduction offsets on 40, many of them derived from measured gaps. They were 0.91 and 0.93 eV off (root mean square). Half of the valence offsets were within 0.38 eV, but 19 missed by over 1 eV, and the worst by 3.9 eV. Sorted afterwards, those with a face that is said to be made neutral by a partly filled plane, or with a warning of a field, did no better than predicting no change, and those with a gap of over 6 eV were about 1.2 eV off. The work and the dipole are unchecked. About a fifth of the library was added after this comparison: most of its magnets, ordered alloys and semimetals, every crystal of over 24 atoms, and those with Pr, Nd or a noble gas.", "properties": {"valence offset": {"bar": "missed, with a mean error in a change of 0.92 eV, against a bar of 0.35 and 1.76 for predicting no change", "least_change_taken_as_resolved": "0.95 eV"}, "conduction offset": {"bar": "missed, with a mean error in a change of 0.70 eV, against a bar of 0.35 and 1.42 for predicting no change", "least_change_taken_as_resolved": "0.95 eV"}}}, "warnings": ["Nothing tests how far the two crystals would react in time, or whether this interface could be grown. Other faces, endings or oxygen contents can give very different values."], "caution": "Some of these results are doubtful; see the notes after them.", "substrate": {"formula": "FeGa3", "space_group": "P4_2/mnm", "lattice_lengths_A": [6.168, 6.168, 6.461], "face": "(001)", "cells_in_the_ending": 1, "outer_planes_before_relaxing": "Ga₂, Fe₂Ga₂ at 1.7 Å (the cut goes through a plane of Ga₄, and leaves it partly filled, with Ga₂)", "on_the_relaxed_bare_face": "each element's outermost atom lies at a depth of 0.0 Å for Ga and 1.3 Å for Fe", "hse06_gap_eV": 0.92, "r2scan_rvv10_gap_without_spin_orbit_coupling_eV": 0.58, "spin_orbit_coupling_included": true, "bare_ionisation_energy_eV": 4.7, "bare_electron_affinity_eV": 3.78}, "film": {"formula": "MgF2", "space_group": "P4_2/mnm", "lattice_lengths_A": [4.586, 4.586, 3.027], "face": "(110)", "cells_in_the_ending": 1, "outer_planes_before_relaxing": "F, Mg₂F₂ at 1.3 Å, F at 2.6 Å", "on_the_relaxed_bare_face": "each element's outermost atom lies at a depth of 0.0 Å for F and 1.1 Å for Mg", "note": "The lattice lengths are the unstrained crystal's, and the bare levels the strained film's.", "hse06_gap_eV": 9.63, "r2scan_rvv10_gap_without_spin_orbit_coupling_eV": 8.14, "spin_orbit_coupling_included": false, "bare_ionisation_energy_eV": 11.28, "bare_electron_affinity_eV": 1.65}, "fit": "2 cells of MgF₂(110) on 1 of FeGa₃(001), with [1-10] along [100], in 38.0 Å² and 128 atoms; the film is strained by +1.9% and −4.9% in the plane and −0.2% along its normal", "values": {"valence_offset_eV": -6.76, "conduction_offset_eV": 1.95, "work_of_separation_J_per_m2": 0.44, "shortest_distance_across_A": 2.09, "interface_dipole_eV": -0.19, "alignment": "straddling (type I), with the lower conduction edge in FeGa₃ and the higher valence edge in FeGa₃"}, "standard_errors": {}, "definitions": {"valence_offset_eV": "The film's valence edge less the substrate's.", "conduction_offset_eV": "The film's conduction edge less the substrate's.", "work_of_separation_J_per_m2": "The energy to part the interface into two relaxed slabs, with the film still strained.", "shortest_distance_across_A": "The shortest distance between an atom of the substrate and one of the film.", "interface_dipole_eV": "How far joining raises the film's levels against the substrate's, from where a common vacuum level puts them."}, "search": ["the learned potential PET-MAD, with D3's dispersion, relaxed 30 placings of 2 pairs of endings, and has a work of separation of 0.49 J/m² for this one", "FeGa₃ ends, before relaxing and in one cell of its face, in Ga₂, Fe₂Ga₂ at 1.7 Å (the cut goes through a plane of Ga₄, and leaves it partly filled, with Ga₂)", "MgF₂ ends, before relaxing and in one cell of its face, in F, Mg₂F₂ at 1.3 Å, F at 2.6 Å"], "other_endings": ["in the same DFT with FeGa₃ ending in another arrangement of the same planes, which ranks 0.07 J/m² behind: valence offset −6.69 eV, conduction offset +2.02 eV, dipole −0.23 eV and work of separation 0.40 J/m², with a bare ionisation energy of 4.82 eV for FeGa₃ and F–Ga nearest across (its joined cell's furthest atom, of Ga, moved 0.44 Å; less sure, for next to no gap in the joined cell and states deep in a bare slab's gap)"], "bonding": "shortest distance across 2.09 Å (F–Ga, the film's atom first); contacts within 1.17 times their covalent radii and 0.7 Å of both atoms' shortest: F–Ga 2.6 per nm² at 2.09 Å", "structure": {"cell_A": [[6.168, 0.0, 0.0], [0.0, 6.168, 0.0], [0.0, 0.0, 56.0]], "symbols": "Ga Ga Fe Fe Ga Ga Ga Ga Ga Ga Fe Fe Ga Ga Ga Ga Ga Ga Fe Fe Ga Ga Ga Ga Ga Ga Fe Fe Ga Ga Ga Ga Ga Ga Fe Fe Ga Ga Ga Ga Ga Ga Fe Fe Ga Ga Ga Ga Ga Ga Fe Fe Ga Ga Ga Ga F Mg Mg F F F F Mg Mg F F F F Mg Mg F F F F Mg Mg F F F F Mg Mg F F F F Mg Mg F F F F Mg Mg F F F F Mg Mg F F F F Mg Mg F F F F Mg Mg F F F F Mg Mg F F F F Mg Mg F F F", "substrate_atoms": 56, "positions_from_the_learned_potential_A": [[4.3, 3.47, 6.72], [5.2, 1.05, 6.62], [5.19, 5.21, 7.94], [0.89, 0.9, 8.08], [0.48, 3.2, 7.8], [3.0, 6.12, 7.76], [0.97, 5.2, 9.52], [5.19, 0.99, 9.53], [4.06, 4.05, 9.65], [2.16, 2.09, 9.65], [4.05, 2.12, 11.22], [2.13, 4.04, 11.23], [0.0, 3.09, 11.19], [3.09, 6.16, 11.2], [2.13, 2.13, 12.75], [4.04, 4.04, 12.75], [5.21, 0.96, 12.92], [0.96, 5.21, 12.92], [5.2, 5.2, 14.45], [0.97, 0.97, 14.45], [0.0, 3.08, 14.45], [3.08, 0.0, 14.45], [0.96, 5.21, 15.98], [5.21, 0.96, 15.98], [4.04, 4.04, 16.15], [2.13, 2.13, 16.15], [4.05, 2.12, 17.68], [2.12, 4.05, 17.68], [0.0, 3.08, 17.68], [3.08, 0.0, 17.68], [2.13, 2.13, 19.21], [4.04, 4.04, 19.21], [5.21, 0.96, 19.38], [0.96, 5.21, 19.38], [5.2, 5.2, 20.91], [0.97, 0.97, 20.91], [0.0, 3.08, 20.91], [3.08, 0.0, 20.91], [0.96, 5.21, 22.44], [5.21, 0.96, 22.44], [4.04, 4.04, 22.61], [2.13, 2.13, 22.61], [4.04, 2.13, 24.15], [2.13, 4.04, 24.14], [6.16, 3.1, 24.16], [3.08, 6.16, 24.17], [2.09, 2.1, 25.68], [4.06, 4.03, 25.75], [5.14, 0.99, 25.83], [1.0, 5.19, 25.85], [5.31, 5.31, 27.32], [0.9, 0.94, 27.38], [0.04, 3.17, 27.61], [2.97, 5.7, 27.66], [5.05, 1.04, 28.73], [2.65, 1.97, 28.58], [4.98, 5.26, 49.38], [1.89, 5.25, 47.93], [4.97, 3.71, 48.24], [0.72, 3.71, 48.15], [3.06, 3.71, 48.18], [4.97, 5.25, 46.82], [1.89, 5.25, 46.04], [4.97, 5.25, 44.85], [1.89, 3.71, 44.74], [3.76, 3.71, 44.8], [0.01, 3.71, 44.8], [1.89, 5.25, 43.51], [4.97, 5.25, 42.82], [1.89, 5.25, 41.55], [4.97, 3.71, 41.55], [0.68, 3.71, 41.55], [3.09, 3.71, 41.55], [4.97, 5.25, 40.27], [1.89, 5.25, 39.59], [4.97, 5.25, 38.31], [1.89, 3.71, 38.31], [3.76, 3.71, 38.31], [0.01, 3.71, 38.31], [1.89, 5.25, 37.04], [4.97, 5.25, 36.35], [1.9, 5.25, 35.07], [4.99, 3.71, 35.13], [0.7, 3.71, 35.09], [3.12, 3.71, 34.97], [5.05, 5.25, 33.81], [1.77, 5.25, 33.08], [4.95, 5.25, 31.93], [1.88, 3.75, 31.75], [3.78, 3.68, 31.89], [6.14, 3.74, 31.51], [2.1, 5.25, 30.55], [4.98, 2.17, 49.38], [1.89, 2.17, 47.93], [4.97, 0.63, 48.24], [0.72, 0.63, 48.15], [3.06, 0.63, 48.18], [4.97, 2.17, 46.82], [1.89, 2.17, 46.04], [4.97, 2.17, 44.85], [1.89, 0.63, 44.74], [3.76, 0.63, 44.8], [0.01, 0.63, 44.8], [1.89, 2.17, 43.51], [4.97, 2.17, 42.82], [1.89, 2.17, 41.55], [4.97, 0.63, 41.55], [0.68, 0.63, 41.55], [3.09, 0.62, 41.55], [4.97, 2.17, 40.27], [1.89, 2.17, 39.59], [4.97, 2.17, 38.31], [1.89, 0.63, 38.31], [3.76, 0.63, 38.31], [0.01, 0.62, 38.31], [1.89, 2.17, 37.04], [4.97, 2.17, 36.35], [1.89, 2.17, 35.05], [4.99, 0.63, 35.12], [0.7, 0.63, 35.09], [3.11, 0.63, 34.97], [5.08, 2.17, 33.8], [1.76, 2.17, 33.04], [5.0, 2.17, 31.89], [1.89, 0.6, 31.74], [3.78, 0.65, 31.92], [6.15, 0.6, 31.57], [1.99, 2.19, 30.53]], "relaxed_positions_A": [[4.3, 3.47, 6.72], [5.2, 1.05, 6.62], [5.19, 5.21, 7.94], [0.89, 0.9, 8.08], [0.48, 3.2, 7.8], [3.0, 6.12, 7.76], [0.97, 5.2, 9.52], [5.19, 0.99, 9.53], [4.06, 4.05, 9.65], [2.16, 2.09, 9.65], [4.05, 2.12, 11.22], [2.13, 4.04, 11.23], [0.0, 3.09, 11.19], [3.09, 6.16, 11.2], [2.13, 2.13, 12.75], [4.04, 4.04, 12.75], [5.21, 0.96, 12.92], [0.96, 5.21, 12.92], [5.2, 5.2, 14.45], [0.97, 0.97, 14.45], [0.0, 3.08, 14.45], [3.08, 0.0, 14.45], [0.96, 5.21, 15.98], [5.21, 0.96, 15.98], [4.04, 4.04, 16.15], [2.13, 2.13, 16.15], [4.05, 2.12, 17.68], [2.12, 4.05, 17.68], [0.0, 3.08, 17.68], [3.08, 0.0, 17.68], [2.13, 2.13, 19.21], [4.04, 4.04, 19.21], [5.21, 0.96, 19.38], [0.96, 5.21, 19.38], [5.2, 5.2, 20.91], [0.97, 0.97, 20.91], [0.0, 3.08, 20.91], [3.08, 0.0, 20.91], [0.96, 5.21, 22.44], [5.21, 0.96, 22.44], [4.04, 4.04, 22.61], [2.13, 2.13, 22.61], [4.05, 2.11, 24.14], [2.12, 4.04, 24.15], [6.17, 3.1, 24.16], [3.07, 6.16, 24.16], [2.1, 2.1, 25.67], [4.07, 4.01, 25.71], [5.15, 0.96, 25.81], [1.0, 5.16, 25.9], [5.28, 5.29, 27.31], [0.92, 0.95, 27.39], [0.02, 3.15, 27.59], [2.99, 5.71, 27.58], [5.06, 1.0, 28.7], [2.69, 1.95, 28.59], [4.98, 5.26, 49.35], [1.89, 5.26, 47.91], [4.98, 3.72, 48.22], [0.73, 3.72, 48.13], [3.06, 3.72, 48.15], [4.97, 5.26, 46.8], [1.9, 5.26, 46.01], [4.98, 5.26, 44.82], [1.89, 3.72, 44.72], [3.77, 3.72, 44.78], [0.02, 3.72, 44.78], [1.89, 5.26, 43.49], [4.98, 5.26, 42.8], [1.89, 5.26, 41.52], [4.98, 3.72, 41.52], [0.69, 3.72, 41.53], [3.1, 3.71, 41.52], [4.98, 5.26, 40.25], [1.89, 5.26, 39.56], [4.98, 5.26, 38.29], [1.89, 3.72, 38.29], [3.77, 3.72, 38.29], [0.02, 3.71, 38.29], [1.89, 5.26, 37.01], [4.98, 5.26, 36.33], [1.9, 5.26, 35.04], [4.99, 3.72, 35.06], [0.7, 3.72, 35.1], [3.11, 3.71, 34.99], [5.04, 5.25, 33.76], [1.79, 5.25, 33.08], [4.94, 5.26, 31.81], [1.88, 3.76, 31.72], [3.78, 3.69, 31.86], [6.14, 3.73, 31.53], [2.08, 5.27, 30.55], [4.98, 2.18, 49.35], [1.89, 2.18, 47.91], [4.98, 0.64, 48.22], [0.73, 0.63, 48.13], [3.06, 0.63, 48.15], [4.97, 2.17, 46.8], [1.9, 2.17, 46.01], [4.98, 2.17, 44.82], [1.89, 0.63, 44.72], [3.77, 0.63, 44.78], [0.02, 0.63, 44.78], [1.89, 2.17, 43.49], [4.98, 2.17, 42.8], [1.89, 2.17, 41.52], [4.98, 0.63, 41.52], [0.69, 0.64, 41.53], [3.1, 0.63, 41.52], [4.98, 2.17, 40.25], [1.89, 2.17, 39.56], [4.98, 2.17, 38.29], [1.89, 0.63, 38.29], [3.77, 0.64, 38.29], [0.02, 0.63, 38.29], [1.89, 2.17, 37.01], [4.98, 2.17, 36.33], [1.89, 2.18, 35.02], [4.99, 0.63, 35.05], [0.7, 0.63, 35.09], [3.11, 0.64, 34.98], [5.06, 2.18, 33.76], [1.78, 2.19, 33.04], [4.98, 2.18, 31.81], [1.88, 0.61, 31.73], [3.78, 0.65, 31.92], [6.15, 0.61, 31.65], [1.98, 2.19, 30.54]], "largest_force_eV_per_A": 0.046}, "notes_on_the_results": {"warnings": ["FeGa₃'s bare levels, and so the dipole, are those of its partly filled plane, and may be far from a real surface's. So may the line-up, where the crystals hardly bond."]}, "run_times": ["structure search with the learned potential PET-MAD and D3 (128 atoms): 381 s on 16 vCPUs (AMD EPYC).", "r²SCAN+rVV10 potentials and edges of a bulk crystal in our DFT code, 2 runs (6 to 16 atoms): 3 to 7 s each on 16 vCPUs (AMD EPYC).", "HSE06 band edges of a bulk crystal in our DFT code (16 atoms): 9 s on 60 vCPUs (AMD EPYC).", "HSE06 band edges of a bulk crystal in our DFT code (6 atoms): 5 s on 16 vCPUs (Intel Xeon).", "r²SCAN+rVV10 relaxation of a slab in our DFT code, 5 runs (56 to 128 atoms): 101 to 769 s each on 16 vCPUs (AMD EPYC, Intel Xeon).", "r²SCAN+rVV10 single point of a slab in our DFT code, 5 runs (56 to 128 atoms): 33 to 205 s each on 16 vCPUs (AMD EPYC, Intel Xeon)."]}